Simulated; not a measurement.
{"series": "Thermal ALD from MoO2Cl2 and NH3", "what_changes": "the film or its face", "about": "These values are gathered from the members' own records, and the series may have further members that aren't given here. A pair of members is compared in the methods that have both. The methods disagree on it if two put it in opposite orders, each by more than any stated margin, and it's otherwise too close to tell if one is within that margin. Signs are counted likewise. A percentage is null where the mean size is within the margin. Agreement between methods doesn't show that they're right.", "quantities": [{"quantity": "the width of the film's window of self-limited growth up to 400 °C, in K (25 for each temperature in it)", "methods_and_checks": ["Our own mean-field simulations of thermal ALD on one face of the film, every 25 °C from 50 to 650 °C, with rate constants from plane-wave DFT: rev-vdW-DF2's structures and vibrations, and each functional's single points. Doses are 10 Pa of the precursor for 2 s and 100 Pa of each co-reactant for 10 s. optB88-vdW is close kin to rev-vdW-DF2, and RPBE has no dispersion, which can give a molecule a false barrier to landing. The model has only the film's own surface and buries free carbon only where a quantity says so, so it can miss the decomposition that ends a real window. It assumes that by-products never return, so that an uphill cycle can run, that a dose of Si or B limits itself, and that just one layer of a compound film can react in a cycle, and mixes freely. It also assumes that H and a co-reactant's own species don't crowd the precursor's, though in DFT's layers they do. Many windows rest on that, so a note gives rev-vdW-DF2's value with shared crowding where it differs. Each cycle has its own list of steps, whose choice can change a carbon-bearing precursor's growth hundreds of times, and decide whether there is any. A full layer can jam, since a step's products need their whole size in it, which can give a false lack of growth. Growth can be very sensitive to those sizes: making one residue 7% smaller cut one cycle's a hundredfold, and giving fragments that differ only in H their own sizes, in place of one, moved some onsets by over 200 K, in several functionals alike. Growth counts as the film's where it's near its composition, the precursor doesn't go on depositing with its residues, and no one foreign solid stays favoured, with over one atom a nm² of its foreign elements on the face, through all the doses (in unlimited growth, the precursor's) of the last cycle, or of most of the last ones where they swing. One usually is after some dose, so a real film may be impure. Growth doesn't count as self-limited where a longer dose of the precursor, or of a co-reactant with Al or Zn, was found to raise the deposit steeply, to several layers. All four functionals put every checked deposition from a halide, a carbonyl or RuO4 too far uphill, by about half of its enthalpy's mean size, so a lack of growth, or etching, may be false even where they agree. This model missed our pass mark against published processes (70% of each outcome right, and temperatures within 50 K, better than guessing their median and 75% in order). So did an earlier version, whose cases guided its changes. It ran at its own doses, on flat faces, and is fitted to no case, but wasn't built blind to any. Growth counted, self-limited or not, at any temperature that the paper tried, unless one foreign solid stayed favoured. The figures are rev-vdW-DF2's. Its new cases are too few for a pass. Of 6 processes that grew the metal, it grew it in 3, but all of those are just old cases with one more dose. In 6 that grew an oxide or a nitride, it grew no metal, but nothing else either. For 7 precursors, its temperatures of decomposition were a mean 219 K from the published ones (42% of the absolute temperature; +162 K with its sign), or 120 K (23%; +40 K) if their carbon can become graphite, against 85 K for guessing their median. Many of the published ones are only upper bounds, and one is disputed. On the old cases, which are no test of the changes, it grew the metal in 19 of the 24 that did (RPBE in 4, and rev-vdW-DF2 in 2 if every adsorbate crowds every other), and wrongly in 3 of the 11 that didn't. It was off by 78 K (16%; +58 K) in 18 lowest reported temperatures of growth, against 47 K for guessing, and by 267 K (50%; +255 K) in 8 of decomposition, or 126 K (24%; +37 K) with graphite, against 86 K. Temperatures outside 50 to 650 °C count as those ends, and without graphite 9 of the 15 precursors didn't decompose below 650 °C. Most of the processes that grew the metal burn the ligands of Ru, Rh or Ir, and none confirms the model's growth from a chloride, or of a silicide or an aluminide. The model also missed our pass mark on published processes for Co, Cu, Ni, Pt, W and four nitrides, with no silicide or aluminide among them. They were listed beforehand, but the model was then changed after runs on closely related cycles, and a few weren't calculated. In rev-vdW-DF2 it grew the metal in 13 of 15 that did (7 if every adsorbate crowds every other, and 4 in RPBE), though two of those were only a Cu precursor's own decomposition. The count stayed at 13 until more of nitrogen's steps were added, which made it 14, but that came after these results had been seen, so the gain is no test. It grew the metal in just 2 of 12 more that had been set aside as poorer tests. It grew a conducting nitride in 2 of 10 that did, and only from 450 °C. Of 28 that gave an oxide, another nitride or nothing, it wrongly grew the conductor in 11 (4 with that crowding), and nothing in 14. With O₂ or O₃ as the only co-reactant, all 12 processes of Co, Cu, Ni and W really gave oxides, but it gave the metal in 7. It was off by a mean 122 K (23% of the absolute temperature; +89 K with its sign) in 11 lowest reported temperatures of growth, most of all on the nitrides, against 79 K for guessing their median. In 11 temperatures of decomposition, many only bounds and none on Cu or Ni, it was off by 264 K (51%; +264 K), or 135 K (26%; +84 K) with graphite, against 66 K. Those figures count as 650 °C the 2 that didn't grow below that, and the 7 that didn't decompose (1 with graphite)."], "members": [{"member": "Mo(110)", "note": "Near or below the simulated amounts of O*, DFT's layers rebuild the face or react, so their saturation is unsure, and a real face may go on reacting.", "rev-vdW-DF2": 0.0, "r²SCAN+rVV10": 0.0, "optB88-vdW": 0.0, "RPBE": 0.0}, {"member": "Mo(111)", "note": "With shared crowding, 75 K. MoO2Cl leaves as fast as its vapour pressure in the model allows at 500 °C in r²SCAN+rVV10. That rate is an upper bound, and the pressure can be several powers of ten off, so any etching, onset or end of growth there is unsure. In rev-vdW-DF2 at 125 to 650 °C the cycles leave over 1.5 units of adsorbed oxide on each nm². Its crowding is from DFT's layers, which from 5 or 6 units a nm² are two storeys of linked oxide, so a real face may go on oxidising. Those curves are unsure among O*, and any oxyhalides keep their footprints. Near or below the simulated amounts of N*, DFT's layers rebuild the face or react, so their saturation is unsure, and a real face may go on reacting.", "rev-vdW-DF2": 0.0, "r²SCAN+rVV10": 0.0, "optB88-vdW": 0.0, "RPBE": 0.0}, {"member": "Mo(321)", "note": "In the model all sites are alike, and each fragment and top has the best place that was found, so on this face every site can act as the step's edge, and the terraces have no paths of their own. Near or below the simulated amounts of N* and O*, DFT's layers rebuild the face or react, so their saturation is unsure, and a real face may go on reacting.", "rev-vdW-DF2": 0.0, "r²SCAN+rVV10": 0.0, "optB88-vdW": 0.0, "RPBE": 0.0}, {"member": "β-Mo₂N(001)", "note": "On a nitride the model has only some of the states through which a real cycle may run, and the metal has to lose its halogens and organic ligands before it joins the film. That can decide the outcome, so a lack of growth may be false. In rev-vdW-DF2 a deposit of another composition grows at 350 to 625 °C, which doesn't count as the film. At 350 °C the solids gain 1.0 N for each Mo. MoO2Cl or MoOCl2 leaves as fast as its vapour pressure in the model allows at 450 °C in rev-vdW-DF2; 350 and 500 to 525 °C in r²SCAN+rVV10; 350 and 475 to 525 °C in optB88-vdW. That rate is an upper bound, and the pressure can be several powers of ten off, so any etching, onset or end of growth there is unsure. Near or below the simulated amounts of N*, DFT's layers rebuild the face or react, so their saturation is unsure, and a real face may go on reacting.", "rev-vdW-DF2": 0.0, "r²SCAN+rVV10": 0.0, "optB88-vdW": 0.0, "RPBE": 0.0}], "agreement": {"margin": 25.0, "all methods but RPBE": {"on_each_member's_sign": {"agree": 0, "disagree": 0, "too_close_to_tell": 4}, "on_each_pair's_order": {"agree": 0, "disagree": 0, "too_close_to_tell": 6}}, "all methods": {"on_each_member's_sign": {"agree": 0, "disagree": 0, "too_close_to_tell": 4}, "on_each_pair's_order": {"agree": 0, "disagree": 0, "too_close_to_tell": 6}}, "r²SCAN+rVV10 against rev-vdW-DF2": {"on_each_member's_sign": {"agree": 0, "disagree": 0, "too_close_to_tell": 4}, "on_each_pair's_order": {"agree": 0, "disagree": 0, "too_close_to_tell": 6}, "mean_difference": 0.0, "mean_absolute_difference_as_percent_of_the_mean_size": null, "mean_absolute_difference_in_changes_between_members_as_percent_of_their_mean_size": null}, "optB88-vdW against rev-vdW-DF2": {"on_each_member's_sign": {"agree": 0, "disagree": 0, "too_close_to_tell": 4}, "on_each_pair's_order": {"agree": 0, "disagree": 0, "too_close_to_tell": 6}, "mean_difference": 0.0, "mean_absolute_difference_as_percent_of_the_mean_size": null, "mean_absolute_difference_in_changes_between_members_as_percent_of_their_mean_size": null}, "RPBE against rev-vdW-DF2": {"on_each_member's_sign": {"agree": 0, "disagree": 0, "too_close_to_tell": 4}, "on_each_pair's_order": {"agree": 0, "disagree": 0, "too_close_to_tell": 6}, "mean_difference": 0.0, "mean_absolute_difference_as_percent_of_the_mean_size": null, "mean_absolute_difference_in_changes_between_members_as_percent_of_their_mean_size": null}}}]}